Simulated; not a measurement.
{"material": "Pm-3m ThRh₃(100) on Fm-3m SrO(100)", "family": "metals on semiconductors and insulators", "design": {"substrate": "SrO", "film": "ThRh3", "fit": 1}, "method": "One abrupt interface between two stoichiometric slabs in vacuum, at 0 K, with the film strained to the substrate. Indices are on the axes of each space group's standard setting. Each crystal was relaxed beforehand in r²SCAN+rVV10 in VASP. The learned potential PET-MAD ranked its faces and endings, and with D3 chose the arrangement, and but for magnetic metals and some other magnets set the film's thinning and inner displacements and each slab's far face, which DFT holds as they are. r²SCAN+rVV10 in our DFT code (PAW, 480 eV, dipole correction) relaxed up to 6 Å on each side of the interface, and the same atoms of each slab alone, for up to three pairs of endings. The values are those of the pair with the highest work of separation less the cost of its two cuts, which is the potential's less what the bare slabs gain in DFT. Band edges are those of the unstrained bulk crystals in HSE06, plus any spin–orbit shift from r²SCAN in VASP, lined up by the atoms' potentials in each slab's middle, and followed to the interface along any field there.", "check_against_measurements": {"summary": "The barriers were compared with published measurements on 249 pairs, whatever face was measured and with a pair's two barriers related by its measured gap, and were 0.45 eV off for electrons and 0.53 for holes (root mean square), with the largest misses on wide gaps. Their differences between two substrates under one metal beat predicting none, though for electrons only narrowly without the gaps of over 5 eV, but those between two metals on one substrate didn't: they were 0.44 eV off against 0.38, though 70% of those measured at 0.2 eV or more had the right sign. The works were compared with those of 62 pairs, mostly from liquid drops on ceramics or glass and then raised by 28% (the median by which the solid metals' calculated surface energies exceed their liquids' measured surface tensions), and were 0.76 J/m² too high on average, most of all on nitrides, SiC and diamond, and their differences were worse than predicting none (1.04 against 0.54 J/m²). The dipole is unchecked. Where two metals' barriers were calculated to differ by 0.65 eV or more, the measured difference was typically a third of that, so a ranking of metals is the calculation's, and may not hold in real contacts. The 25 electron barriers that were calculated at 0.6 eV or less, with 1.5 eV or more for holes, were 0.5 eV too low on average. About a fifth of the library was added after this comparison: most of its magnets, ordered alloys and semimetals, every crystal of over 24 atoms, and those with Pr, Nd or a noble gas. Eleven electron barriers with those metals, seven of them Cr's, were then 0.77 eV off, or 0.43 without Cr on BN, which was 2.2 eV too low. Three more were stopped unfinished.", "properties": {"electron barrier": {"bar": "missed, with an error in a change of substrate of 0.63 eV, against a bar of 0.40 and 1.31 for predicting no change", "least_change_taken_as_resolved": "0.65 eV"}, "hole barrier": {"bar": "missed, with an error in a change of substrate of 0.80 eV, against a bar of 0.40 and 1.71 for predicting no change", "least_change_taken_as_resolved": "0.8 eV"}}, "failed": {"a barrier's change between two metals on one substrate": "an error of 0.44 eV, against a bar of 0.40 and 0.38 for predicting no change", "work of separation": "an error in a change of 1.04 J/m², against a bar of 0.45 and 0.54 for predicting no change"}}, "known_limit": "Against measurements of liquid metals on crystals with a gap, this method's works of separation did worse than predicting no change. They are those of ideal, clean faces, and can be many times the measured ones, above all on diamond, SiC and nitrides. Our DFT code often warns that a k-mesh, which is shifted off Γ, lacks the crystal's symmetry. For 107 bulk crystals with that warning, the HSE06 gaps were within 0.1 eV of VASP's. Its effect on the slabs is untested.", "warnings": ["Nothing tests how far the two crystals would react in time, or whether this interface could be grown. Other faces, endings or oxygen contents can give very different values."], "substrate": {"formula": "SrO", "space_group": "Fm-3m", "lattice_lengths_A": [5.149, 5.149, 5.149], "face": "(100)", "cells_in_the_ending": 1, "outer_planes_before_relaxing": "SrO, SrO at 2.6 Å", "on_the_relaxed_bare_face": "each element's outermost atom lies at a depth of 0.0 Å for Sr and 0.1 Å for O", "hse06_gap_eV": 4.77, "r2scan_rvv10_gap_without_spin_orbit_coupling_eV": 3.75, "spin_orbit_coupling_included": true, "bare_ionisation_energy_eV": 4.81, "bare_electron_affinity_eV": 0.04}, "film": {"formula": "ThRh3", "space_group": "Pm-3m", "lattice_lengths_A": [4.095, 4.095, 4.095], "face": "(100)", "cells_in_the_ending": 1, "outer_planes_before_relaxing": "Rh₂, ThRh at 2.0 Å", "on_the_relaxed_bare_face": "each element's outermost atom lies at a depth of 0.0 Å for Rh and 1.9 Å for Th", "note": "The lattice lengths are the unstrained crystal's, and the bare levels the strained film's.", "bare_work_function_eV": 4.77}, "fit": "4 cells of ThRh₃(100) on 5 of SrO(100), with [001] along [01-3], in 66.3 Å² and 118 atoms; the film is strained by −0.6% and −0.6% in the plane and +0.6% along its normal", "values": {"electron_barrier_eV": 2.12, "hole_barrier_eV": 2.65, "work_of_separation_J_per_m2": 1.47, "shortest_distance_across_A": 2.2, "interface_dipole_eV": 2.61}, "standard_errors": {}, "definitions": {"electron_barrier_eV": "The substrate's conduction edge less the Fermi level.", "hole_barrier_eV": "The Fermi level less the substrate's valence edge.", "work_of_separation_J_per_m2": "The energy to part the interface into two relaxed slabs, with the film still strained.", "shortest_distance_across_A": "The shortest distance between an atom of the substrate and one of the film.", "interface_dipole_eV": "How far joining raises the film's levels against the substrate's, from where a common vacuum level puts them."}, "search": ["the learned potential PET-MAD, with D3's dispersion, relaxed 32 placings of 2 pairs of endings, and has a work of separation of 1.62 J/m² for this one", "SrO ends, before relaxing and in one cell of its face, in SrO, SrO at 2.6 Å", "ThRh₃ ends, before relaxing and in one cell of its face, in Rh₂, ThRh at 2.0 Å"], "other_endings": ["in the same DFT with ThRh₃ ending in ThRh, Rh₂ at 2.0 Å, which ranks 0.77 J/m² behind: electron barrier 1.13 eV, hole barrier 3.65 eV, dipole +2.37 eV and work of separation 0.72 J/m², with a bare work function of 3.53 eV for ThRh₃ and Rh–O nearest across (its joined cell's furthest atom, of Rh, moved 0.58 Å)"], "bonding": "shortest distance across 2.20 Å (Rh–O, the film's atom first); contacts within 1.17 times their covalent radii and 0.7 Å of both atoms' shortest: Rh–O 6.0 per nm² at 2.20–2.21 Å, Rh–Sr 6.0 per nm² at 2.90–2.91 Å", "structure": {"cell_A": [[3.641, 7.282, 0.0], [-7.282, 3.641, 0.0], [0.0, 0.0, 43.2]], "symbols": "Sr O Sr O Sr O Sr O Sr O Sr O Sr O Sr O Sr O Sr O Sr O Sr O Sr O Sr O Sr O Sr O Sr O Sr O Sr O Sr O Sr O Sr O Sr O Sr O Sr O Sr O Sr O Sr O Sr O Sr O Sr O Sr O Sr O Sr O Sr O Th Rh Rh Rh Th Rh Rh Rh Th Rh Rh Rh Th Rh Rh Rh Th Rh Rh Rh Th Rh Rh Rh Th Rh Rh Rh Th Rh Rh Rh Th Rh Rh Rh Th Rh Rh Rh Th Rh Rh Rh Th Rh Rh Rh", "substrate_atoms": 70, "positions_from_the_learned_potential_A": [[-3.64, 3.64, 7.47], [-1.82, 5.46, 7.54], [-1.82, 5.46, 10.02], [-3.64, 3.64, 10.02], [-3.64, 3.64, 12.6], [-1.82, 5.46, 12.6], [-1.82, 5.46, 15.18], [-3.64, 3.64, 15.18], [-3.64, 3.64, 17.75], [-1.82, 5.46, 17.75], [-1.82, 5.46, 20.27], [-3.66, 3.61, 20.32], [-3.57, 3.63, 22.89], [-1.81, 5.46, 22.62], [-3.64, 7.28, 7.47], [-1.82, 9.1, 7.54], [-1.82, 9.1, 10.02], [-3.64, 7.28, 10.02], [-3.64, 7.28, 12.6], [-1.82, 9.1, 12.6], [-1.82, 9.1, 15.18], [-3.64, 7.28, 15.18], [-3.64, 7.28, 17.75], [-1.82, 9.1, 17.75], [-1.83, 9.1, 20.34], [-3.67, 7.3, 20.32], [-3.65, 7.22, 22.9], [-1.87, 9.11, 22.94], [3.64, 7.28, 7.47], [-5.46, 5.46, 7.54], [-5.46, 5.46, 10.02], [-0.0, 0.0, 10.02], [0.0, 0.0, 12.6], [-5.46, 5.46, 12.6], [-5.46, 5.46, 15.18], [0.0, 0.0, 15.18], [0.0, 0.0, 17.75], [-5.46, 5.46, 17.75], [-5.46, 5.45, 20.34], [-7.28, 3.64, 20.34], [-7.27, 3.64, 22.95], [-5.46, 5.4, 22.94], [-0.0, 3.64, 7.47], [1.82, 5.46, 7.54], [1.82, 5.46, 10.02], [-0.0, 3.64, 10.02], [-0.0, 3.64, 12.6], [1.82, 5.46, 12.6], [1.82, 5.46, 15.18], [-0.0, 3.64, 15.18], [-0.0, 3.64, 17.75], [1.82, 5.46, 17.75], [1.82, 5.47, 20.34], [0.04, 3.62, 20.32], [0.01, 3.7, 22.89], [1.83, 5.52, 22.94], [-0.0, 7.28, 7.47], [-1.82, 1.82, 7.54], [-1.82, 1.82, 10.02], [-0.0, 7.28, 10.02], [-0.0, 7.28, 12.6], [-1.82, 1.82, 12.6], [-1.82, 1.82, 15.18], [-0.0, 7.28, 15.18], [-0.0, 7.28, 17.75], [-1.82, 1.82, 17.75], [-1.81, 1.82, 20.34], [0.02, 7.32, 20.32], [-0.06, 7.28, 22.89], [-1.75, 1.81, 22.94], [-1.75, 5.47, 35.73], [0.98, 6.38, 35.54], [-0.84, 7.29, 33.67], [0.07, 4.55, 33.67], [-1.75, 5.47, 31.6], [0.98, 6.38, 31.58], [-0.8, 7.37, 29.59], [0.16, 4.51, 29.58], [-1.75, 5.45, 27.81], [1.08, 6.34, 27.66], [-0.65, 6.97, 25.72], [-0.3, 4.34, 25.69], [-3.57, 1.83, 35.73], [-0.84, 2.73, 35.54], [-2.66, 3.65, 33.67], [-1.75, 0.91, 33.67], [-3.57, 1.83, 31.6], [-0.84, 2.74, 31.58], [-2.7, 3.56, 29.59], [-1.7, 0.85, 29.5], [-3.58, 1.83, 27.31], [-0.88, 2.63, 27.65], [-2.91, 3.96, 25.69], [-1.38, 1.95, 25.07], [-5.39, 7.29, 35.73], [-2.66, 8.2, 35.54], [-4.48, 9.11, 33.67], [-3.57, 6.37, 33.67], [-5.39, 7.29, 31.6], [-2.66, 8.2, 31.58], [-4.43, 9.15, 29.49], [-3.67, 6.41, 29.58], [-5.4, 7.3, 27.27], [-2.62, 8.29, 27.65], [1.69, 5.91, 25.06], [-3.25, 6.57, 25.7], [-7.21, 3.65, 35.73], [-4.48, 4.55, 35.54], [-6.3, 5.47, 33.67], [-5.39, 2.73, 33.67], [-7.21, 3.65, 31.6], [-4.48, 4.56, 31.58], [-6.36, 5.43, 29.49], [-5.44, 2.79, 29.49], [-7.22, 3.65, 26.97], [-4.59, 4.61, 27.64], [-5.28, 5.04, 25.07], [-2.22, 8.95, 25.07]], "relaxed_positions_A": [[-3.64, 3.64, 7.47], [-1.82, 5.46, 7.54], [-1.82, 5.46, 10.02], [-3.64, 3.64, 10.02], [-3.64, 3.64, 12.6], [-1.82, 5.46, 12.6], [-1.82, 5.46, 15.18], [-3.64, 3.64, 15.18], [-3.64, 3.64, 17.75], [-1.82, 5.46, 17.75], [-1.82, 5.46, 20.28], [-3.65, 3.61, 20.32], [-3.58, 3.63, 22.9], [-1.81, 5.46, 22.63], [-3.64, 7.28, 7.47], [-1.82, 9.1, 7.54], [-1.82, 9.1, 10.02], [-3.64, 7.28, 10.02], [-3.64, 7.28, 12.6], [-1.82, 9.1, 12.6], [-1.82, 9.1, 15.18], [-3.64, 7.28, 15.18], [-3.64, 7.28, 17.75], [-1.82, 9.1, 17.75], [-1.82, 9.1, 20.33], [-3.67, 7.3, 20.32], [-3.64, 7.23, 22.9], [-1.86, 9.12, 22.92], [3.64, 7.28, 7.47], [-5.46, 5.46, 7.54], [-5.46, 5.46, 10.02], [-0.0, 0.0, 10.02], [0.0, 0.0, 12.6], [-5.46, 5.46, 12.6], [-5.46, 5.46, 15.18], [0.0, 0.0, 15.18], [0.0, 0.0, 17.75], [-5.46, 5.46, 17.75], [-5.45, 5.45, 20.33], [-7.28, 3.64, 20.32], [-7.27, 3.64, 22.88], [-5.46, 5.42, 22.92], [-0.0, 3.64, 7.47], [1.82, 5.46, 7.54], [1.82, 5.46, 10.02], [-0.0, 3.64, 10.02], [0.0, 3.64, 12.6], [1.82, 5.46, 12.6], [1.82, 5.46, 15.18], [0.0, 3.64, 15.18], [0.0, 3.64, 17.75], [1.82, 5.46, 17.75], [1.82, 5.47, 20.33], [0.04, 3.62, 20.32], [0.01, 3.69, 22.9], [1.85, 5.51, 22.92], [-0.0, 7.28, 7.47], [-1.82, 1.82, 7.54], [-1.82, 1.82, 10.02], [-0.0, 7.28, 10.02], [0.0, 7.28, 12.6], [-1.82, 1.82, 12.6], [-1.82, 1.82, 15.18], [0.0, 7.28, 15.18], [0.0, 7.28, 17.75], [-1.82, 1.82, 17.75], [-1.81, 1.83, 20.33], [0.02, 7.31, 20.32], [-0.04, 7.29, 22.9], [-1.76, 1.81, 22.92], [-1.78, 5.46, 35.7], [0.95, 6.37, 35.52], [-0.87, 7.28, 33.64], [0.04, 4.55, 33.64], [-1.78, 5.46, 31.58], [0.95, 6.38, 31.56], [-0.82, 7.39, 29.59], [0.14, 4.5, 29.59], [-1.78, 5.46, 27.83], [1.02, 6.32, 27.66], [-0.67, 6.94, 25.71], [-0.32, 4.34, 25.71], [-3.6, 1.82, 35.7], [-0.87, 2.73, 35.52], [-2.69, 3.64, 33.64], [-1.78, 0.91, 33.64], [-3.6, 1.82, 31.58], [-0.87, 2.73, 31.56], [-2.75, 3.54, 29.59], [-1.74, 0.84, 29.4], [-3.6, 1.83, 27.2], [-0.93, 2.66, 27.65], [-2.91, 4.0, 25.7], [-1.37, 1.89, 25.09], [-5.42, 7.28, 35.7], [-2.69, 8.19, 35.52], [-4.51, 9.1, 33.64], [-3.6, 6.37, 33.64], [-5.42, 7.29, 31.58], [-2.69, 8.2, 31.56], [-4.43, 9.15, 29.4], [-3.71, 6.43, 29.59], [-5.43, 7.29, 27.2], [-2.63, 8.27, 27.65], [1.78, 5.9, 25.09], [-3.26, 6.58, 25.71], [-7.24, 3.64, 35.7], [-4.51, 4.55, 35.52], [-6.33, 5.46, 33.64], [-5.42, 2.73, 33.64], [-7.24, 3.64, 31.58], [-4.51, 4.56, 31.56], [-6.41, 5.42, 29.4], [-5.47, 2.81, 29.4], [-7.24, 3.64, 26.81], [-4.59, 4.62, 27.65], [-5.36, 5.04, 25.09], [-2.23, 9.03, 25.09]], "largest_force_eV_per_A": 0.064}, "run_times": ["structure search with the learned potential PET-MAD and D3 (118 atoms): 349 s on 16 vCPUs (AMD EPYC).", "r²SCAN+rVV10 potentials and edges of a bulk crystal in our DFT code (2 atoms): 6 s on 16 vCPUs (Intel Xeon).", "HSE06 band edges of a bulk crystal in our DFT code (2 atoms): 6 s on 16 vCPUs (Intel Xeon).", "r²SCAN+rVV10 relaxation of a slab in our DFT code, 5 runs (48 to 118 atoms): 30 to 438 s each on 16 vCPUs (AMD EPYC, Intel Xeon).", "r²SCAN+rVV10 single point of a slab in our DFT code, 5 runs (48 to 118 atoms): 31 to 450 s each on 16 vCPUs (AMD EPYC, Intel Xeon)."]}